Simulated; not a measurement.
{"property": "nucleation of a metal on a surface: a small cluster, flat against heaped", "metal": "Sb", "atoms": 5, "substrate": "Si(111), with one CH₃ on each top Si atom", "series": ["Sb clusters on Si(111), with one CH₃ on each top Si atom, by the number of atoms", "Clusters of 5 atoms on Si(111), with one CH₃ on each top Si atom, by the metal", "Clusters of 5 Sb atoms, by the substrate"], "slab": "The slab was cut from the bulk crystal, with 3 bilayers and an H-capped back. The lowest bilayer and its H are held. Its cell has 99 atoms. A cluster on top may be only metastable, and bindings can't be compared between metals here.", "method": "Plane-wave PAW DFT, with a dipole correction, a 2×2 k-mesh and 0.03 eV of Gaussian smearing, from which the energies are extrapolated to none. r²SCAN+rVV10 (cutoff 510 eV) chose the structures. PBEsol (510 eV) and rev-vdW-DF2 (510 eV) relaxed those again wherever they give a value, with no wider search. All are on r²SCAN+rVV10's lattice. In the DFT code each final energy had a search for lower electronic states with collinear spins, which doesn't try every magnetic order. There is no spin–orbit, zero-point or thermal term, and no vibrations were calculated. The free atom is in each method's lowest state, which needn't be the real atom's.", "search": "The learned potentials PET-MAD-S v1.6.0 and PET-OMat-S v1.0.0 (with D3) and a third one relaxed 486 random, grown and altered starts, and any that split or came within 4.3 Å of its periodic image was dropped. r²SCAN+rVV10 at 450 eV on a 1×1 k-mesh shifted off Γ began to relax 15 of their low structures, and went on with 7, of which 4 had the full settings. A potential also chose some of the relaxations' steps, but every structure here ends on DFT's own forces (at most 0.06 eV/Å, or 0.08 in the other relaxed methods).", "definitions": "A cluster is heaped if an atom sits on top of others, or stands over 1.2 Å above one and clearly further from the slab, so an upright one counts. Any other is called flat, and can be tilted, puckered or even three-dimensional. Either may be a saddle. One under which a bond of the slab has parted counts apart, as reacted. Reactions, alloying and defects weren't searched for. But for their difference, the energies are of the lower of flat and heaped, and a positive binding is a gain.", "known_errors": "This method missed our own marks against measurements. In r²SCAN+rVV10, dimers' binding on metals had a median error of 47% (0.09 eV; always guessing the measured median gives 34%), too strong in 6 of 14, with the right sign in 10 of 11 changes over 0.1 eV. Lone atoms' binding, nearly all on metals, had a median error of 26% (0.53 eV; always guessing the measured median gives 15%), too strong in 21 of 26, with the right sign in 48 of 62 changes over 0.1 eV. Whether the flat cluster of six is the lower gave the observed wetting in 50 of 59 pairs, and wrongly said 'wets' in 9 and 'does not wet' in 0, while guessing that metals alone are wetted gets 50. No nitride, silica or passivated face was among these. A search of twice the effort from another seed, on 25 random pairs of this sort, ended over 0.1 eV lower for 8 of 129 structures and as much higher for 1 (by at most 1.2 eV, or 11% of that one's binding against free atoms). It found 6 forms that the first hadn't, and missed 3. With a denser mesh (and a metal one layer thicker) or a wider sheet, the binding per atom of 12 clusters of four against free atoms moved by at most 0.09 eV (2%). Heaped less flat moved by at most 0.11 eV (10% of its mean size), but for one case whose new search missed the lowest heap, by 2.0 eV.", "doubts": ["Some of these results are doubtful; see the notes after them."], "energies_eV": {"heaped less flat, for the whole cluster (positive if flat is lower)": {"r²SCAN+rVV10": -0.82, "PBEsol": -0.84, "rev-vdW-DF2": -0.67}, "binding per atom, against lone adatoms": {"r²SCAN+rVV10": 2.07, "PBEsol": 2.44, "rev-vdW-DF2": 2.21}, "binding of the last atom, against a lone adatom": {"r²SCAN+rVV10": 1.47, "PBEsol": 1.79, "rev-vdW-DF2": 1.59}, "binding per atom, against free atoms": {"r²SCAN+rVV10": 2.22, "PBEsol": 2.49, "rev-vdW-DF2": 2.36}, "binding against two clusters, of 3 and 2 atoms": {"r²SCAN+rVV10": 2.43, "PBEsol": 2.61, "rev-vdW-DF2": 2.22}}, "agreement_on_the_sign": {"heaped less flat, for the whole cluster (positive if flat is lower)": "all 3 methods agree", "binding per atom, against lone adatoms": "all 3 methods agree"}, "structures_in_r²SCAN+rVV10": {"surface_cell_ang": [[11.53, 0.0], [-5.77, 9.99]], "flat": {"shape": "planar", "raised_atoms": 0, "distances_between_neighbours_ang": [2.67, 2.68, 2.72, 2.73, 2.76], "each_atom's_nearest_in_the_slab_ang": ["H 3.44", "H 3.40", "H 3.53", "H 3.38", "H 3.54"], "heights_over_the_clean_slab's_highest_atom_but_H_ang": [3.62, 3.64, 3.69, 3.66, 3.7], "largest_move_of_a_slab_atom_but_H_ang": 0.02, "bader_charge_e": -0.23, "atoms'_Hirshfeld_moments_muB": [0.3, 0.2, -0.1, 0.4, -0.1], "moment_of_the_cell_muB": 0.7, "work_function_eV": 5.25, "binding_within_the_cluster_lifted_off_and_frozen_eV": 9.48, "binding_of_that_frozen_cluster_to_the_slab_eV": 0.78, "distance_to_its_periodic_image_ang": 7.1, "atoms_from_its_middle_ang": ["Sb -2.07 1.01 -0.04", "Sb 0.39 2.27 -0.02", "Sb -1.65 -1.64 0.03", "Sb 1.04 -2.04 0.00", "Sb 2.29 0.40 0.04"], "nearest_slab_atoms_ang": ["H 0.93 -1.25 -3.28", "H 1.22 2.78 -3.27", "H -3.15 0.50 -3.27", "H -1.20 -2.82 -3.26", "H 3.13 -0.56 -3.27", "H -1.00 2.06 -3.28", "H -2.91 -1.24 -3.27", "H -0.70 -0.57 -3.27", "H 0.71 0.50 -3.27", "H 2.62 -2.82 -3.26", "H -2.61 2.76 -3.27", "H 2.82 2.06 -3.26", "H 1.22 -3.89 -3.26"]}, "heaped": {"shape": "three-dimensional", "raised_atoms": 1, "distances_between_neighbours_ang": [2.8, 2.84, 2.84, 2.86, 2.87, 2.88, 2.88], "each_atom's_nearest_in_the_slab_ang": ["H 5.60", "H 3.68", "H 3.78", "H 3.28", "H 3.23"], "heights_over_the_clean_slab's_highest_atom_but_H_ang": [5.9, 3.94, 4.04, 3.29, 3.39], "largest_move_of_a_slab_atom_but_H_ang": 0.03, "bader_charge_e": 0.05, "atoms'_Hirshfeld_moments_muB": [0.1, 0.0, 0.0, 0.1, 0.8], "moment_of_the_cell_muB": 1.0, "highest_filled_and_lowest_empty_level_on_the_mesh_from_the_vacuum_eV": [-4.02, -3.42], "binding_within_the_cluster_lifted_off_and_frozen_eV": 10.58, "binding_of_that_frozen_cluster_to_the_slab_eV": 0.5, "distance_to_its_periodic_image_ang": 7.8, "atoms_from_its_middle_ang": ["Sb -0.05 -0.84 1.79", "Sb -1.87 0.21 -0.17", "Sb 1.87 0.21 -0.08", "Sb 0.02 -1.84 -0.82", "Sb 0.02 2.26 -0.72"], "nearest_slab_atoms_ang": ["H 0.42 1.21 -3.75", "H 0.67 -0.53 -3.75", "H -1.52 -2.10 -3.74", "H -1.26 2.79 -3.73", "H 0.94 -3.20 -3.74", "H 0.95 3.47 -3.73", "H -0.97 0.13 -3.74", "H 2.33 -2.12 -3.72"]}}, "lone_adatom": {"binding_against_the_free_atom_eV": {"r²SCAN+rVV10": 0.14, "PBEsol": 0.05, "rev-vdW-DF2": 0.15}, "in_r²SCAN+rVV10": {"each_atom's_nearest_in_the_slab_ang": ["H 3.42"], "heights_over_the_clean_slab's_highest_atom_but_H_ang": [3.44], "largest_move_of_a_slab_atom_but_H_ang": 0.01, "bader_charge_e": 0.02, "atoms'_Hirshfeld_moments_muB": [2.9], "moment_of_the_cell_muB": 3.0, "highest_filled_and_lowest_empty_level_on_the_mesh_from_the_vacuum_eV": [-4.03, -3.01]}}, "free_atom's_unpaired_electrons": {"r²SCAN+rVV10": 3.0, "PBEsol": 3.0, "rev-vdW-DF2": 3.0, "HSE06+D3(BJ)": 3.0}, "clean_slab_in_r²SCAN+rVV10": {"band_edges_from_the_vacuum_on_a_3x3_mesh_through_Gamma_eV": [-3.96, -2.72]}, "other_runs": "Those of the lone adatom, the clean slab and the other references are in this pair's record of two atoms, and each smaller cluster's in its own.", "notes_on_the_results": {"doubts": ["The lone adatom is only metastable. A separate search found one that stretches or opens a bond of the surface, and is more strongly bound by 0.36 eV in PBEsol (88% of its binding) and 0.18 eV in rev-vdW-DF2 (55% of its binding)."]}, "run_times": ["relaxations with a learned potential, and not DFT, 5 runs (104 atoms): 1 to 18 s each on one shared H100.", "search for a cluster's structures on the learned potential PET-MAD-S v1.6.0 (104 atoms): 526 s on 8 vCPUs (Intel Xeon).", "search for a cluster's structures on the learned potential PET-OMat-S v1.0.0 (104 atoms): 1,158 s on 8 vCPUs (AMD EPYC).", "r²SCAN+rVV10 points of a first look at a cluster, in the DFT code, 7 runs (104 atoms): 68 to 289 s each on 8 vCPUs (AMD EPYC, AMD EPYC 9755, Intel Xeon).", "r²SCAN+rVV10 points of a first look at a cluster (first steps chosen on PET-MAD-S v1.6.0, corrected to them), in the DFT code, 5 runs (104 atoms): 81 to 259 s each on 8 vCPUs (AMD EPYC, AMD EPYC 9755, Intel Xeon).", "r²SCAN+rVV10 points of a first look at a cluster (first steps chosen on PET-OMat-S v1.0.0, corrected to them), in the DFT code, 3 runs (104 atoms): 80 to 113 s each on 8 vCPUs (AMD EPYC, AMD EPYC 9755).", "r²SCAN+rVV10 points that relax a cluster, in the DFT code, 2 runs (104 atoms): 41 to 61 s each on 8 vCPUs (AMD EPYC, Intel Xeon).", "r²SCAN+rVV10 points that relax a cluster (first steps chosen on PET-OMat-S v1.0.0, corrected to them), in the DFT code, 3 runs (104 atoms): 117 to 208 s each on 8 vCPUs (Intel Xeon).", "r²SCAN+rVV10 points that relax a cluster, with the search for lower states, in the DFT code, 3 runs (104 atoms): 410 to 826 s each on 16 vCPUs (AMD EPYC, Intel Xeon).", "r²SCAN+rVV10 points that relax a cluster, with the search for lower states (first steps chosen on PET-OMat-S v1.0.0, corrected to them), in the DFT code (104 atoms): 260 s on 16 vCPUs (AMD EPYC).", "PBEsol points that relax a cluster, with the search for lower states, in the DFT code, 2 runs (104 atoms): 121 to 463 s each on 16 vCPUs (AMD EPYC, Intel Xeon).", "rev-vdW-DF2 points that relax a cluster, with the search for lower states, in the DFT code, 2 runs (104 atoms): 270 to 275 s each on 16 vCPUs (AMD EPYC, Intel Xeon).", "r²SCAN+rVV10 single points of a cluster lifted off its slab, with the search for lower states, in the DFT code, 2 runs (5 atoms): 84 to 114 s each on 8 vCPUs (AMD EPYC, Intel Xeon)."]}